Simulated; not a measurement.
{"film": "amorphous In–Zn oxide (In:Zn = 5:1)", "defect": "one F in place of an O", "series": "F atoms in place of O in amorphous In–Zn oxide (In:Zn = 5:1), from site to site", "method": "Plane-wave PAW DFT in our DFT code, at the one k-point (¼, ¼, ¼) and at the film's own fixed lattice. r²SCAN found the structures, with the middle of a smooth cutoff at 330 eV in the searches and then at 540 eV. HSE06, DD-PBE0 and HISS are single points at those structures, at 510 eV. DD-PBE0 has 1/ε∞ = 0.244 of exact exchange, by the film's calculated ε∞, and HISS is a double range-separated hybrid. An even number of electrons was relaxed without spin, and then tested for a lower magnetic state in r²SCAN, but not in the hybrids. \"HSE06, relaxed\" is no single point, but has each structure converged again in HSE06. At each charge DFT relaxed starting structures about the site. Where a first round of those gave a form of the wanted sort, with an even number of electrons, a learned potential proposed more. The lowest form of that sort was taken, which needn't be the lowest in the cell. Where hops were searched, it then settled, step by step, into any lower minimum that it reaches with its charge kept, either over less than 0.2 eV or, if that minimum is no hop away, by a way no higher than its lowest hop. The film wasn't annealed about it. At +1 it's the ion F⁻ at the chosen O's site, or within 2.5 Å of it. At −1, r²SCAN searched for a form that traps two further electrons on metals, of which one lies within 4.2 Å of that site or of the ion. Where there is none, or the level (+1/−1) lies over the conduction edge, it's a shallow donor as far as this search shows, and any such trap is at most metastable. Its starts had the ion at or beside its site, so that form and level are for an ion that has had no time to diffuse away. Parting into a neutral vacancy and a distant ion is often lower, and is estimated apart, where both were calculated. That adds the vacancy's formation energy to that of the added ion that is its cell's lowest in r²SCAN, with no interaction or barrier. Charge 0 wasn't searched, since all three traps of one electron that we tested gave it to the band in a larger cell. A hop moves the defect by over 1.5 Å, or changes which anions are bonded to each other. It keeps its charge all the way, and in r²SCAN has a barrier back of at least 0.15 eV. Ways on which the charge leaves for a band weren't aimed at, and don't count. A move of under 2.5 Å counts only if the ion both loses a metal and gains one. Changing places with an O was hardly searched. A hop may only cross the void that it's in, and leaving that can take several times as much, so the lowest doesn't show how mobile it is. Its hops were aimed at places between the film's atoms. Most leave its own site vacant, though an O may move in. Those by way of a second vacancy, which may be far lower, weren't searched. A hop's barrier is r²SCAN's highest saddle over the start, with no zero-point energy or correction for images. Where it has several, those within 0.1 eV of that one were tested too, and some lower ones, as where its prefactor is large. Its rate adds the waiting time over any of them that lengthens the wait by a quarter or more in some method. An untested one may still be the slowest. A rate is along that one way, and counts no time in any minimum but the start. A hop's end may fall further. A single hop may be undone, so these aren't the activation energies of diffusion. Climbing-image nudged elastic bands (NEBs) ran towards the likeliest neighbouring minima. A saddle was sought at each hump, and any that converged was relaxed down both sides, until saddles, or NEBs with no hump, joined the two ends, or a few rounds had run. The lowest hops found are given, with each sort of end in turn. Rates are from harmonic transition-state theory with quantum modes and no thermal expansion, times Skodje and Truhlar's tunnelling factor for a parabolic barrier. A prefactor is one saddle's rate divided by exp(−barrier/kT), so it includes the zero-point energy, which the barrier leaves out. Every method's rate has r²SCAN's prefactor, in which any other mode within 15 cm⁻¹ of zero counts as 15. The modes are the whole cell's, at the lower cutoff. Structures and charges are r²SCAN's. A way that was still unjoined after a few rounds of NEBs was dropped, unless those put it under every joined hop, in which case more were run. In, Ga and Zn count as bonded to O, F or N within 2.65, 2.35 and 2.5 Å, and to Cl within 0.35 more. Two anions are bonded within 2.1 Å, or 2.3 with Cl. A metal's count of O leaves out an added O₂. Its bond to O is broken or made if it passes that length by 0.15 Å on both sides.", "film's_making": "The film is modelled by 7 cubic, periodic and stoichiometric cells of 174 atoms, with no surface and no hydrogen of their own. A learned potential cooled each from a melt, at 30 K/ps from 1,900 to 700 K, at no pressure. Most compositions were cooled more slowly, but those like this one then tend to crystallise. 1 more of this film's cells was dropped for beginning to crystallise. r²SCAN relaxed the cells to zero pressure, though a cube keeps a shear stress of about 1 GPa, and aged them: it put a vacancy (neutral, and +2) or a proton at each O, or a hydride beside each metal atom, relaxed, undid that and relaxed again, and kept any form that was over 0.04 eV lower with no O–O or metal–metal bond. A wider search can still find lower ones. A sputtered or ALD film isn't made so, and its structure may differ.", "known_errors": "At 14 sites of seven such defects in two compositions, r²SCAN's search was repeated with about twice the starts and paths. Two, of F and Cl in an O's place, found lower starts and hadn't ended. Of the others' 14 lowest barriers, eight stayed within 0.05 eV, and six fell, by 3 to 23%, so a lower hop is often missed. Converged again in cells four times as large, in r²SCAN at the lower cutoff, 13 barriers moved by 0.06 eV (root mean square; 4% of their mean), and one of them by about 20%. Another, which moves 26 atoms, didn't converge there. At the same structures, 94 r²SCAN barriers, none of them O₂'s, differed in VASP by 0.05 eV (root mean square; 4% of their mean), and the oxide ion's by 9%. Against the RPA at the same structures, 131 barriers of F, Cl, N₂ and the oxide ion differed by 8% in r²SCAN, 4% in HSE06, 5% in DD-PBE0 and 14% in HISS (root mean squares, over their mean of 1.3 eV). These defects' prefactors weren't tested, and nor was the harmonic approximation.", "lab_check": "We know of no measured barrier or rate that is surely this defect's, so these values are unchecked.", "cell": {"atoms": "In60 Zn12 O102", "side_Å": 13.24, "film's_density_g/cm³": 6.63}, "site": "cell 5, site 113 (In3), an O that was chosen at random, apart from its cell's others, though its defect then led to a lower form of the cell", "charges": [{"charge": "+1", "start": {"it_is": "a fluoride ion", "its_anions": [{"atom": "F", "its_metals_(and_how_many_O_each_has)": "Zn at 2.07 Å (4 O), In at 2.18 Å (4 O)", "Bader_charge_e": -0.8}]}, "search": "54 relaxations at neighbouring places, 26 NEBs and 22 saddles, some of which may be the same", "hops": [{"hop": "F shifts within its site", "its_move_Å": 2.32, "its_metals": {"kept": "none", "lost": "InZn", "gained": "In3"}, "from_its_site_at_the_start_and_the_end_Å": [2.3, 0.1], "an_O_ends_within_1_Å_of_where_it_was": false, "saddles_on_the_way": 1, "at_the_highest": "a rearrangement on the way", "film's_change": {"furthest_move": "F by 2.32 Å", "move_over_0.5_Å": "1 F and 1 O", "bonds_broken": "2 In–O and 1 Zn–O", "bonds_made": "1 In–O"}, "saddle": {"its_unstable_mode_moves_most": "O", "its_anions": [{"atom": "F", "its_metals_(and_how_many_O_each_has)": "In at 2.12 Å (4 O), In at 2.18 Å (5 O), In at 2.51 Å (5 O)", "Bader_charge_e": -0.79}], "moving_O's_metals": "Zn at 1.94 Å (5 O), In at 2.10 Å (5 O), In at 2.64 Å (6 O)", "atoms_within_3.5_Å_of_the_moving_O_xyz": "O 0.00 0.00 0.00; Zn -1.60 0.53 0.96; In 0.48 0.34 -2.02; In 0.30 -2.60 0.38; In 0.67 2.49 0.91; F 1.10 2.23 -1.15; Zn 0.87 -0.53 2.68; O 1.82 -1.66 1.49; Zn 2.74 -1.00 -0.07; O -1.01 -0.11 2.93; O -1.53 1.13 -2.54; O 2.67 0.04 -1.76; O -2.94 -0.94 1.00; O 1.30 1.37 2.66; O -2.59 2.08 -0.40; O -1.24 -2.95 -1.07; O -1.24 2.51 1.90; O 1.84 -2.71 -1.14", "imaginary_wavenumber_cm⁻¹": 133}, "end": {"it_is": "a fluoride ion", "its_anions": [{"atom": "F", "its_metals_(and_how_many_O_each_has)": "In at 2.15 Å (4 O), In at 2.19 Å (5 O), In at 2.26 Å (5 O)", "Bader_charge_e": -0.79}]}, "end_over_the_start_eV": {"r²SCAN": 0.37, "HSE06": 0.38, "DD-PBE0": 0.37, "HISS": 0.28, "HSE06, relaxed": 0.38}, "barrier_eV": {"r²SCAN": 0.69, "HSE06": 0.75, "DD-PBE0": 0.75, "HISS": 0.78, "HSE06, relaxed": 0.76}, "barrier's_range_across_methods": {"eV": 0.1, "percent_of_their_mean": 13}, "zero-point_change_eV": 0.0, "rates": {"100 °C": {"prefactor_THz": 4.6, "log10_of_the_rate_per_second": {"r²SCAN": 3.4, "HSE06": 2.5, "DD-PBE0": 2.6, "HISS": 2.1, "HSE06, relaxed": 2.4}, "range_in_decades": 1.3}, "250 °C": {"prefactor_THz": 4.7, "log10_of_the_rate_per_second": {"r²SCAN": 6.1, "HSE06": 5.4, "DD-PBE0": 5.5, "HISS": 5.2, "HSE06, relaxed": 5.4}, "range_in_decades": 0.9}, "400 °C": {"prefactor_THz": 4.8, "log10_of_the_rate_per_second": {"r²SCAN": 7.5, "HSE06": 7.0, "DD-PBE0": 7.1, "HISS": 6.8, "HSE06, relaxed": 7.0}, "range_in_decades": 0.7}}}], "barriers_of_the_other_hops_that_were_found,_in_r²SCAN_at_the_lower_cutoff_eV": [2.0, 2.2], "notes": ["While its hops were searched, it settled 0.37 eV under the first search's lowest form, in r²SCAN, and they start from there.", "r²SCAN's search also met a minimum 0.12 eV under the start, with the defect 4.8 Å away and 2 of the atoms moved by over 0.5 Å."]}], "note_on_the_runs": "A run of rough relaxations has up to four, with the time of all and the steps of the longest.", "run_times": ["rough r²SCAN relaxations of a search, in our DFT code, 15 runs (174 atoms): 405 to 1,215 s each on 4 vCPUs (AMD EPYC, Intel Xeon).", "rough r²SCAN bands, with their saddles and descents, in our DFT code, 26 runs (174 atoms): 343 to 5,626 s each on 4 vCPUs (AMD EPYC, Intel Xeon).", "r²SCAN saddle search and single point, in our DFT code (174 atoms): 231 s on 8 vCPUs (AMD EPYC).", "single points in HSE06, DD-PBE0, HISS, with the search for lower states, in our DFT code, 2 runs (174 atoms): 39 s each on one H100.", "HSE06 saddle search and single point, in our DFT code (174 atoms): 29 s on one H100.", "r²SCAN relaxation and single point, in our DFT code (174 atoms): 270 s on 8 vCPUs (AMD EPYC).", "HSE06 relaxation and single point, in our DFT code (174 atoms): 26 s on one H100.", "the whole cell's rough r²SCAN force constants, by finite differences, in our DFT code, 2 runs (174 atoms): 211 to 213 s each on one H100."]}